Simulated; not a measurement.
{"property": "segregation of a dopant, solute or vacancy to a planar fault", "host": "Ru", "host_structure": "hcp", "fault": "I2 stacking fault on (0 0 0 1)", "guest": "interstitial N", "series": ["Interstitials at the I2 stacking fault on (0 0 0 1) in hcp Ru"], "definition": "A segregation energy is that of the cell with the guest at a site, less that with it at the reference, 12.8 Å from the fault's middle. A negative one means that the fault binds the guest.", "method": "r²SCAN, with plane waves and PAW, in a fixed periodic cell of 144 sites, in which the faults lie 26 Å apart and the guest 9.4 Å from its images. The learned potential PET-MAD, which knows no charge, relaxed 13 starts, in the empty spheres near the fault and far from it. r²SCAN relaxed every atom from 5 starts, among them the potential's lowest forms, keeping each start's symmetry. The plane waves faded out smoothly about a cutoff of 510 eV, with Gaussian smearing of 0.2 eV, and energies are taken to zero width. It was relaxed on 4×4×1 k-points, and its energy is on 7×7×2. The DFT code's search for lower electronic states ran on each final structure, on the coarser mesh, and included magnetic ones. PBEsol and RPBE repeated the main sites as single points on r²SCAN's structures, at 480 and 480 eV. The structures were scaled by 0.996 for PBEsol and 1.011 for RPBE, which brings the pure host to that functional's own volume. There is no spin–orbit coupling, and no vibration or temperature. Neighbours are listed out to 3.22 Å, or to 1.22 times the nearest one's distance if that is more.", "known_errors": "These segregation energies haven't been checked against measurements. Wider or longer cells, or denser k-meshes, moved the energies of ten substitutional solutes in nonmagnetic elemental metals by 0.005 eV (5%) on average, and at most by 0.02. Larger cells weren't tried in compounds. A search with three times the starts and no symmetry changed one of 13 cases drawn at random, none of them an interstitial, by over 0.01 eV. That was Ni in TiN, by 0.06, which can leave its site in several directions. A metal's expansion is an estimate, corrected by the finer mesh's stress and a guessed stiffness, and can differ by 0.05 Å from its relaxed structure's.", "segregation_energy_on_the_lowest_site_found_in_the_fault's_own_layers_eV": {"r2SCAN": -1.793, "PBEsol": -1.744, "RPBE": -1.623}, "agreement": "The methods agree on the sign. They span 0.17, or 10% of their mean size.", "sites": [{"height_ang": 0.0, "segregation_energy_eV": {"r2SCAN": -1.793, "PBEsol": -1.744, "RPBE": -1.623}, "r2SCAN": {"neighbours_ang": "2 Ru at 2.026, 4 Ru at 2.033", "bader_charge_e": -1.12, "segregation_on_the_coarser_mesh_eV": -1.764}}, {"height_ang": -2.0, "segregation_energy_eV": {"r2SCAN": -0.993}, "r2SCAN": {"neighbours_ang": "3 Ru at 1.957, 2 Ru at 2.081, 1 Ru at 2.088, 1 Ru at 3.180", "bader_charge_e": -1.12, "segregation_on_the_coarser_mesh_eV": -0.966}}, {"height_ang": -4.34, "segregation_energy_eV": {"r2SCAN": 0.023}, "r2SCAN": {"neighbours_ang": "3 Ru at 1.997, 3 Ru at 2.010", "bader_charge_e": -1.13, "segregation_on_the_coarser_mesh_eV": 0.038}}, {"height_ang": 10.26, "segregation_energy_eV": {"r2SCAN": 0.094}, "r2SCAN": {"neighbours_ang": "1 Ru at 1.838, 3 Ru at 1.873, 1 Ru at 2.841, 6 Ru at 3.115, 2 Ru at 3.198, 1 Ru at 3.204", "bader_charge_e": -0.99, "segregation_on_the_coarser_mesh_eV": 0.095}}, {"height_ang": -12.83, "role": "the reference", "stands_at_eV": 0.0, "r2SCAN": {"neighbours_ang": "6 Ru at 2.007", "bader_charge_e": -1.13}}], "relaxation_volume_at_the_reference_from_the_cell's_pressure_r2SCAN_ang3": 8.1, "clean_fault_r2SCAN": {"energy_mJ_per_m2": 661, "expansion_along_the_normal_ang": 0.08, "volume_for_each_site_ang3": 13.54}, "perfect_crystal_r2SCAN": {"space_group": "P6_3/mmc (194)", "unstrained_cell_to_which_the_indices_refer": {"a_ang": 2.704, "b_ang": 2.704, "c_ang": 4.263, "alpha": 90.0, "beta": 90.0, "gamma": 120.0}, "bulk_modulus_at_fixed_shape_and_sites_GPa": 338}, "structures_r2SCAN": {"about": "The atoms are those nearest the guest, in Å from it, with z along the fault's normal.", "cell_ang": [[8.113, -4.684, 0.0], [0.0, 9.368, 0.0], [-1.352, -0.781, 25.654]], "at_a_height_of_0.0_ang": ["N 0.000 0.000 0.000", "Ru 1.435 0.828 -1.166", "Ru -1.435 -0.828 1.166", "Ru -0.006 -1.667 -1.163", "Ru 1.447 -0.828 1.163", "Ru -1.447 0.828 -1.163", "Ru 0.006 1.667 1.163", "Ru 0.001 0.001 -3.295", "Ru -0.001 -0.001 3.295", "Ru 0.008 -3.162 1.135", "Ru 2.735 -1.588 -1.135", "Ru -2.735 1.588 1.135", "Ru -0.008 3.162 -1.135", "Ru 2.752 1.589 1.135", "Ru -2.752 -1.589 -1.135", "Ru 1.358 -2.341 -3.256", "Ru 1.348 -2.347 3.256", "Ru -1.348 2.347 -3.256", "Ru -1.358 2.341 3.256", "Ru 1.357 2.342 3.257", "Ru 2.707 0.004 3.257", "Ru -1.357 -2.342 -3.257", "Ru -2.707 -0.004 -3.257", "Ru 1.352 2.349 -3.257", "Ru 2.710 -0.003 -3.257", "Ru -1.352 -2.349 3.257", "Ru -2.710 0.003 3.257", "Ru 2.693 3.101 -1.114", "Ru -4.032 -0.782 1.114", "Ru 4.032 0.782 -1.114"], "at_the_reference": ["N 0.000 0.000 0.000", "Ru -1.452 0.839 1.101", "Ru 0.000 1.677 -1.101", "Ru 0.000 -1.677 1.101", "Ru 1.452 -0.839 -1.101", "Ru -1.455 -0.840 -1.099", "Ru 1.455 0.840 1.099", "Ru -2.737 -1.580 1.095", "Ru 2.737 1.580 -1.095", "Ru 2.742 -1.580 1.095", "Ru -0.003 -3.164 -1.095", "Ru 0.003 3.164 1.095", "Ru -2.742 1.580 -1.095", "Ru 0.001 1.569 3.217", "Ru 1.359 -0.783 3.217", "Ru -0.001 -1.569 -3.217", "Ru -1.359 0.783 -3.217", "Ru -1.357 -0.783 3.219", "Ru 1.357 0.783 -3.219", "Ru 4.046 -0.790 -1.069", "Ru -1.339 -3.899 1.069", "Ru 1.339 3.899 -1.069", "Ru -4.046 0.790 1.069", "Ru -2.705 3.113 1.069", "Ru -1.344 3.899 -1.069", "Ru 1.344 -3.899 1.069", "Ru 2.705 -3.113 -1.069", "Ru 0.001 -3.135 3.228", "Ru 2.715 -1.569 -3.228", "Ru -2.715 1.569 3.228"]}, "run_times": ["r²SCAN relaxation of the perfect crystal, in the DFT code (2 atoms): 19 s on 8 vCPUs (AMD EPYC).", "r²SCAN relaxation of a fault, with single points of it and of the perfect crystal, in the DFT code (12 atoms): 246 s on 16 vCPUs (AMD EPYC).", "a search of a guest's sites and forms on the learned potential PET-MAD (144 atoms): 38 s on 16 vCPUs (Intel Xeon).", "r²SCAN runs of the wide cell without a guest, in the DFT code, 2 runs (144 atoms): 156 to 395 s each on 16 vCPUs (AMD EPYC).", "r²SCAN relaxation and single point of a guest at one site, in the DFT code, 5 runs (145 atoms): 2,011 to 3,082 s each on 16 vCPUs (AMD EPYC).", "PBEsol search for the perfect crystal's volume, in the DFT code (2 atoms): 7 s on 8 vCPUs (AMD EPYC).", "PBEsol single points on r²SCAN's structures, in the DFT code, 2 runs (145 atoms): 1,161 to 1,278 s each on 16 vCPUs (AMD EPYC).", "RPBE search for the perfect crystal's volume, in the DFT code (2 atoms): 9 s on 8 vCPUs (AMD EPYC).", "RPBE single points on r²SCAN's structures, in the DFT code, 2 runs (145 atoms): 1,039 to 1,257 s each on 16 vCPUs (AMD EPYC)."]}